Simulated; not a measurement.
{"series": "Pairs of an interstitial H with a defect on a site of Zn in wurtzite ZnO, at the charge +1", "what_changes": "the partner", "about": "These values are gathered from the members' own records, and the series may have further members that aren't given here. A pair of members is compared in the methods that have both. The methods disagree on it if two put it in opposite orders, each by more than any stated margin, and it's otherwise too close to tell if one is within that margin. Signs are counted likewise. A percentage is null where the mean size is within the margin. Agreement between methods doesn't show that they're right.", "quantities": [{"quantity": "the relaxation volume with the Fermi level tied to the conduction band's edge, in Å³", "methods_and_checks": ["Plane-wave PAW DFT, from supercells' stresses, with each method on its own lattice. Against measurements, and as a share of their mean size, HSE06 missed the volumes of 12 dopants in Si, Ge, GaAs and diamond by 20% on average, the pressure shifts of 16 levels in Si, Ge, GaAs and InP by 19%, and the traceless dipoles of 6 defects in Si and diamond by 26%, with every clear sign right. Most of those levels' shifts are largely the band's own. No other host was checked, and so no oxide or nitride."], "members": [{"member": "Ag on a site of Zn", "HSE06": 15.8, "DD-r²SCAN": 14.9, "r²SCAN": 14.9}, {"member": "Cu on a site of Zn", "HSE06": 10.7, "DD-r²SCAN": 10.2, "r²SCAN": 9.6}, {"member": "Sn on a site of Zn", "HSE06": 17.2, "DD-r²SCAN": 16.7, "r²SCAN": 16.6}, {"member": "a vacancy of Zn", "HSE06": 8.8, "DD-r²SCAN": 8.2, "HSEsol": 6.5}], "agreement": {"margin": 0.7, "all methods": {"on_each_member's_sign": {"agree": 4, "disagree": 0}, "on_each_pair's_order": {"agree": 6, "disagree": 0}}, "DD-r²SCAN against HSE06": {"on_each_member's_sign": {"agree": 4, "disagree": 0}, "on_each_pair's_order": {"agree": 6, "disagree": 0}, "mean_difference": -0.625, "mean_absolute_difference_as_percent_of_the_mean_size": 4.8, "mean_absolute_difference_in_changes_between_members_as_percent_of_their_mean_size": 4.3}, "r²SCAN against HSE06": {"on_each_member's_sign": {"agree": 3, "disagree": 0}, "on_each_pair's_order": {"agree": 3, "disagree": 0}, "mean_difference": -0.867, "mean_absolute_difference_as_percent_of_the_mean_size": 5.9, "mean_absolute_difference_in_changes_between_members_as_percent_of_their_mean_size": 7.7}}}]}